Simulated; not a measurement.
{"series": "Adsorption of the hydrides of C, N, O and F on fluorinated monoclinic HfO₂(001), with 7.6 bridging F per nm², beyond DFT", "what_changes": "the element", "about": "These values are gathered from the members' own records, and the series may have further members that aren't given here. A pair of members is compared in the methods that have both. The methods disagree on it if two put it in opposite orders, each by more than any stated margin, and it's otherwise too close to tell if one is within that margin. Signs are counted likewise. A percentage is null where the mean size is within the margin. Agreement between methods doesn't show that they're right.", "quantities": [{"quantity": "adsorption energy, in eV", "methods_and_checks": ["Plane-wave PAW DFT, with one adsorbate in a periodic slab's cell. A learned potential proposed the poses, r²SCAN+rVV10 relaxed the best, and the other functionals took its lowest structure, which they relaxed again on metals and left as it was elsewhere, so another form may be lower in them. Each value is for the lowest structure found in which the adsorbate stays whole, counted from the clean slab and the free adsorbate, and is negative for binding. A member that reacted in every start, or in effect in its lowest structure, is missing. Reactions weren't searched for and no barrier was calculated, so a member with no remark on a lower product may be only metastable too. Members can also differ in their cell, as each one's coverage shows, and unlike surfaces in their slab's thickness and in how fully they're ended. The methods beyond DFT are single points on r²SCAN+rVV10's structures. The RPA takes the whole slab and PBEsol's orbitals, and rSE adds renormalised single excitations. A CCSD(T)-corrected value is RPA+rSE's on the slab, or failing that r²SCAN+rVV10's, plus CCSD(T)'s difference from it on a capped cluster."], "members": [{"member": "NH3", "note": "0.9 per nm²; N bonded to the surface's Hf at 2.33 Å, hydrogen-bonded; counted from a metastable form of the clean slab; in r²SCAN+rVV10 its class is unchecked against measurements; in RPA+rSE its class is unchecked against measurements", "RPA+rSE": -1.57, "RPA": -1.49, "r²SCAN+rVV10": -1.59, "rev-vdW-DF2": -1.44, "RPBE-D3": -1.34, "HSE06-D3": -1.53, "ωB97M-V": -1.59}, {"member": "H2O", "note": "0.9 per nm²; O bonded to the surface's Hf at 2.26 Å, hydrogen-bonded; counted from a metastable form of the clean slab; in r²SCAN+rVV10 its class is unchecked against measurements; in RPA+rSE its class is unchecked against measurements", "RPA+rSE": -1.34, "RPA": -1.21, "r²SCAN+rVV10": -1.36, "rev-vdW-DF2": -1.19, "RPBE-D3": -1.02, "HSE06-D3": -1.24, "ωB97M-V": -1.35}], "agreement": {"margin": 0.05, "all methods": {"on_each_member's_sign": {"agree": 2, "disagree": 0}, "on_each_pair's_order": {"agree": 1, "disagree": 0}}, "RPA against RPA+rSE": {"on_each_member's_sign": {"agree": 2, "disagree": 0}, "on_each_pair's_order": {"agree": 1, "disagree": 0}, "mean_difference": 0.105, "mean_absolute_difference_as_percent_of_the_mean_size": 7.2, "mean_absolute_difference_in_changes_between_members_as_percent_of_their_mean_size": 21.7}, "r²SCAN+rVV10 against RPA+rSE": {"on_each_member's_sign": {"agree": 2, "disagree": 0}, "on_each_pair's_order": {"agree": 1, "disagree": 0}, "mean_difference": -0.02, "mean_absolute_difference_as_percent_of_the_mean_size": 1.4, "mean_absolute_difference_in_changes_between_members_as_percent_of_their_mean_size": 0.0}, "rev-vdW-DF2 against RPA+rSE": {"on_each_member's_sign": {"agree": 2, "disagree": 0}, "on_each_pair's_order": {"agree": 1, "disagree": 0}, "mean_difference": 0.14, "mean_absolute_difference_as_percent_of_the_mean_size": 9.6, "mean_absolute_difference_in_changes_between_members_as_percent_of_their_mean_size": 8.7}, "RPBE-D3 against RPA+rSE": {"on_each_member's_sign": {"agree": 2, "disagree": 0}, "on_each_pair's_order": {"agree": 1, "disagree": 0}, "mean_difference": 0.275, "mean_absolute_difference_as_percent_of_the_mean_size": 18.9, "mean_absolute_difference_in_changes_between_members_as_percent_of_their_mean_size": 39.1}, "HSE06-D3 against RPA+rSE": {"on_each_member's_sign": {"agree": 2, "disagree": 0}, "on_each_pair's_order": {"agree": 1, "disagree": 0}, "mean_difference": 0.07, "mean_absolute_difference_as_percent_of_the_mean_size": 4.8, "mean_absolute_difference_in_changes_between_members_as_percent_of_their_mean_size": 26.1}, "ωB97M-V against RPA+rSE": {"on_each_member's_sign": {"agree": 2, "disagree": 0}, "on_each_pair's_order": {"agree": 1, "disagree": 0}, "mean_difference": -0.015, "mean_absolute_difference_as_percent_of_the_mean_size": 1.0, "mean_absolute_difference_in_changes_between_members_as_percent_of_their_mean_size": 4.3}}}]}